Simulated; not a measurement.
{"material": "P2₁3 RuSi(110) on Fm-3m CaF₂(110)", "family": "junctions of semiconductors and insulators", "design": {"substrate": "CaF2", "film": "RuSi", "fit": 1}, "method": "One abrupt interface between two stoichiometric slabs in vacuum, at 0 K, with the film strained to the substrate. Indices are on the axes of each space group's standard setting. Each crystal was relaxed beforehand in r²SCAN+rVV10 in VASP. The learned potential PET-MAD ranked its faces and endings, and with D3 chose the arrangement, and but for magnetic metals and some other magnets set the film's thinning and inner displacements and each slab's far face, which DFT holds as they are. r²SCAN+rVV10 in our DFT code (PAW, 480 eV, dipole correction) relaxed up to 6 Å on each side of the interface, and the same atoms of each slab alone, for up to three pairs of endings. The values are those of the pair with the highest work of separation less the cost of its two cuts, which is the potential's less what the bare slabs gain in DFT. Band edges are those of the unstrained bulk crystals in HSE06, plus any spin–orbit shift from r²SCAN in VASP, lined up by the atoms' potentials in each slab's middle, and followed to the interface along any field there.", "check_against_measurements": {"summary": "The valence offsets were compared with published measurements on 103 pairs, whatever face was measured, and the conduction offsets on 40, many of them derived from measured gaps. They were 0.91 and 0.93 eV off (root mean square). Half of the valence offsets were within 0.38 eV, but 19 missed by over 1 eV, and the worst by 3.9 eV. Sorted afterwards, those with a face that is said to be made neutral by a partly filled plane, or with a warning of a field, did no better than predicting no change, and those with a gap of over 6 eV were about 1.2 eV off. The work and the dipole are unchecked. About a fifth of the library was added after this comparison: most of its magnets, ordered alloys and semimetals, every crystal of over 24 atoms, and those with Pr, Nd or a noble gas.", "properties": {"valence offset": {"bar": "missed, with a mean error in a change of 0.92 eV, against a bar of 0.35 and 1.76 for predicting no change", "least_change_taken_as_resolved": "0.95 eV"}, "conduction offset": {"bar": "missed, with a mean error in a change of 0.70 eV, against a bar of 0.35 and 1.42 for predicting no change", "least_change_taken_as_resolved": "0.95 eV"}}}, "known_limit": "Our DFT code often warns that a k-mesh, which is shifted off Γ, lacks the crystal's symmetry. For 107 bulk crystals with that warning, the HSE06 gaps were within 0.1 eV of VASP's. Its effect on the slabs is untested.", "warnings": ["Nothing tests how far the two crystals would react in time, or whether this interface could be grown. Other faces, endings or oxygen contents can give very different values."], "caution": "Some of these results are doubtful; see the notes after them.", "substrate": {"formula": "CaF2", "space_group": "Fm-3m", "lattice_lengths_A": [5.427, 5.427, 5.427], "face": "(110)", "cells_in_the_ending": 1, "outer_planes_before_relaxing": "CaF₂, CaF₂ at 1.9 Å", "on_the_relaxed_bare_face": "each element's outermost atom lies at a depth of 0.0 Å for F and 0.2 Å for Ca", "hse06_gap_eV": 9.49, "r2scan_rvv10_gap_without_spin_orbit_coupling_eV": 7.94, "spin_orbit_coupling_included": false, "bare_ionisation_energy_eV": 8.78, "bare_electron_affinity_eV": -0.71}, "film": {"formula": "RuSi", "space_group": "P2_13", "lattice_lengths_A": [4.701, 4.701, 4.701], "face": "(110)", "cells_in_the_ending": 1, "outer_planes_before_relaxing": "Si, RuSi at 0.6 Å, Ru₂ at 1.4 Å, RuSi at 2.2 Å", "on_the_relaxed_bare_face": "each element's outermost atom lies at a depth of 0.0 Å for Si and 0.5 Å for Ru", "note": "The lattice lengths are the unstrained crystal's, and the bare levels the strained film's.", "hse06_gap_eV": 0.7, "r2scan_rvv10_gap_without_spin_orbit_coupling_eV": 0.3, "spin_orbit_coupling_included": true, "bare_ionisation_energy_eV": 5.52, "bare_electron_affinity_eV": 4.83}, "fit": "2 cells of RuSi(110) on 3 of CaF₂(110), with [1-10] along [1-1-2], in 62.5 Å² and 202 atoms; the film is strained by +0.0% and +0.0% in the plane and +0.1% along its normal", "values": {"valence_offset_eV": 6.01, "conduction_offset_eV": -2.78, "work_of_separation_J_per_m2": 0.49, "shortest_distance_across_A": 1.72, "interface_dipole_eV": 2.75, "alignment": "straddling (type I), with the lower conduction edge in RuSi and the higher valence edge in RuSi"}, "standard_errors": {}, "definitions": {"valence_offset_eV": "The film's valence edge less the substrate's.", "conduction_offset_eV": "The film's conduction edge less the substrate's.", "work_of_separation_J_per_m2": "The energy to part the interface into two relaxed slabs, with the film still strained.", "shortest_distance_across_A": "The shortest distance between an atom of the substrate and one of the film.", "interface_dipole_eV": "How far joining raises the film's levels against the substrate's, from where a common vacuum level puts them."}, "search": ["the learned potential PET-MAD, with D3's dispersion, relaxed 32 placings, and has a work of separation of 0.77 J/m² for this one", "CaF₂ ends, before relaxing and in one cell of its face, in CaF₂, CaF₂ at 1.9 Å", "RuSi ends, before relaxing and in one cell of its face, in Si, RuSi at 0.6 Å, Ru₂ at 1.4 Å, RuSi at 2.2 Å", "RuSi is chiral, and the search may have laid it in either hand"], "other_endings": [], "bonding": "shortest distance across 1.72 Å (Si–F, the film's atom first); contacts within 1.17 times their covalent radii and 0.7 Å of both atoms' shortest: Si–F 3.2 per nm² at 1.72–1.83 Å, Si–Ca 3.2 per nm² at 3.03–3.33 Å, Ru–Ca 6.4 per nm² at 3.26–3.69 Å", "structure": {"cell_A": [[3.837, 5.427, 0.0], [-7.675, 5.427, 0.0], [0.0, 0.0, 56.0]], "symbols": "Ca F F Ca F F Ca F F Ca F F Ca F F Ca F F Ca F F Ca F F Ca F F Ca F F Ca F F Ca F F Ca F F Ca F F Ca F F Ca F F Ca F F Ca F F Ca F F Ca F F Ca F F Ca F F Ca F F Ca F F Ca F F Ca F F Ca F F Ca F F Ca F F Ca F F Si Ru Si Ru Ru Ru Si Si Si Ru Si Ru Ru Ru Si Si Si Ru Si Ru Ru Ru Si Si Si Ru Si Ru Ru Ru Si Si Si Ru Si Ru Ru Ru Si Si Si Ru Si Ru Ru Ru Si Si Si Ru Si Ru Ru Ru Si Si Si Ru Si Ru Ru Ru Si Si Si Ru Si Ru Ru Ru Si Si Si Ru Si Ru Ru Ru Si Si Si Ru Si Ru Ru Ru Si Si Si Ru Si Ru Ru Ru Si Si Si Ru Si Ru Ru Ru Si Si Si Ru Si Ru Ru Ru Si Si", "substrate_atoms": 90, "positions_from_the_learned_potential_A": [[-1.92, 8.14, 7.28], [-3.83, 9.43, 7.1], [-3.83, 6.85, 7.1], [-3.84, 5.43, 8.96], [-1.92, 6.78, 9.06], [-5.75, 4.08, 9.06], [-1.92, 8.14, 10.98], [-3.84, 9.5, 10.94], [-3.84, 6.78, 10.94], [-3.84, 5.43, 12.87], [-1.92, 6.78, 12.87], [-5.76, 4.07, 12.87], [-1.92, 8.14, 14.79], [-3.84, 9.5, 14.79], [-3.84, 6.78, 14.79], [-3.84, 5.43, 16.71], [-1.92, 6.78, 16.71], [-5.76, 4.07, 16.71], [-1.92, 8.14, 18.63], [-3.84, 9.5, 18.63], [-3.84, 6.78, 18.63], [-3.84, 5.43, 20.47], [-1.91, 6.78, 20.54], [-1.95, 9.51, 20.58], [-1.88, 8.13, 22.39], [-3.82, 9.45, 22.69], [-3.84, 6.85, 22.35], [-3.69, 5.62, 24.2], [-1.88, 6.87, 24.28], [-5.58, 4.15, 24.81], [-5.75, 8.14, 7.28], [0.0, 4.0, 7.1], [0.0, 1.43, 7.1], [-7.67, 5.43, 8.96], [-5.75, 6.78, 9.06], [1.92, 4.08, 9.06], [-5.76, 8.14, 10.98], [0.0, 4.07, 10.94], [0.0, 1.35, 10.94], [0.0, 0.0, 12.87], [-5.76, 6.78, 12.87], [1.92, 4.07, 12.87], [-5.76, 8.14, 14.79], [0.0, 4.07, 14.79], [0.0, 1.36, 14.79], [-7.67, 5.43, 16.71], [-5.76, 6.78, 16.71], [1.92, 4.07, 16.71], [1.92, 2.71, 18.63], [0.0, 4.07, 18.63], [0.0, 1.36, 18.63], [-0.01, 0.02, 20.51], [-5.77, 6.79, 20.57], [1.94, 4.06, 20.64], [1.89, 2.68, 22.49], [0.05, 4.08, 22.61], [0.04, 1.33, 22.51], [3.8, 5.42, 24.43], [-5.71, 6.67, 24.43], [1.79, 3.97, 24.84], [-1.92, 2.71, 7.28], [-3.83, 4.0, 7.1], [0.0, 6.85, 7.1], [0.0, 5.43, 8.96], [1.92, 6.78, 9.06], [-1.92, 4.08, 9.06], [-1.92, 2.71, 10.98], [-3.84, 4.07, 10.94], [0.0, 6.78, 10.94], [0.0, 5.43, 12.87], [1.92, 6.78, 12.87], [-1.92, 4.07, 12.87], [-1.92, 2.71, 14.79], [-3.84, 4.07, 14.79], [0.0, 6.78, 14.79], [0.0, 5.43, 16.71], [1.92, 6.78, 16.71], [-1.92, 4.07, 16.71], [-1.92, 2.71, 18.63], [-3.84, 4.07, 18.63], [-0.0, 6.78, 18.63], [0.01, 5.42, 20.52], [-1.9, 1.36, 20.59], [-1.91, 4.07, 20.63], [-1.92, 2.69, 22.52], [-3.9, 4.12, 22.51], [-0.02, 6.8, 22.43], [-0.09, 5.5, 24.42], [1.89, 6.58, 24.22], [-1.98, 4.11, 24.44], [-1.88, 4.51, 48.9], [-0.32, 2.68, 48.38], [-2.59, 1.84, 48.23], [-0.96, 8.17, 47.64], [-0.09, 5.4, 47.51], [-2.41, 3.88, 46.69], [-2.37, 6.35, 46.97], [-0.78, 1.89, 46.17], [0.11, 7.23, 45.72], [1.52, 5.32, 45.13], [-0.73, 4.58, 45.13], [-2.88, 5.34, 44.32], [-1.93, 2.61, 44.24], [-0.46, 6.62, 43.46], [-4.29, 3.57, 43.47], [1.11, 4.53, 42.89], [-1.77, 4.53, 42.38], [-0.42, 2.61, 41.81], [1.18, 7.24, 41.81], [-0.96, 8.03, 41.01], [0.0, 5.32, 40.94], [-2.38, 3.91, 40.14], [-2.38, 6.29, 40.14], [-0.81, 1.82, 39.56], [0.15, 7.25, 39.06], [1.5, 5.32, 38.48], [-0.74, 4.53, 38.48], [-2.88, 5.32, 37.68], [-1.92, 2.61, 37.61], [-0.46, 6.62, 36.81], [-4.29, 3.57, 36.81], [1.11, 4.53, 36.24], [-1.77, 4.53, 35.73], [-0.42, 2.61, 35.15], [1.18, 7.24, 35.15], [-0.96, 8.03, 34.35], [0.0, 5.32, 34.28], [-2.38, 3.91, 33.48], [-2.38, 6.29, 33.48], [-0.81, 1.82, 32.91], [0.15, 7.25, 32.4], [1.5, 5.32, 31.82], [-0.74, 4.53, 31.82], [-2.9, 5.31, 31.02], [-1.93, 2.6, 30.98], [-0.45, 6.57, 30.21], [-4.34, 3.55, 30.17], [1.15, 4.58, 29.55], [-1.87, 4.52, 29.04], [-0.44, 2.69, 28.62], [1.16, 7.24, 28.33], [-1.0, 8.06, 27.92], [-0.06, 5.28, 27.65], [-2.45, 3.9, 26.74], [-2.3, 6.28, 27.1], [-0.83, 2.04, 26.47], [-5.71, 7.22, 48.9], [-4.16, 5.39, 48.38], [-6.43, 4.55, 48.23], [2.87, 5.46, 47.64], [-3.93, 8.11, 47.51], [-6.25, 6.59, 46.69], [1.47, 3.63, 46.97], [-4.62, 4.6, 46.17], [-3.72, 9.94, 45.72], [-2.32, 8.03, 45.13], [-4.57, 7.29, 45.13], [0.96, 2.62, 44.32], [-5.77, 5.33, 44.24], [-4.3, 9.34, 43.46], [-0.46, 0.86, 43.47], [-2.73, 7.25, 42.89], [-5.6, 7.25, 42.38], [-4.26, 5.32, 41.81], [-2.66, 9.95, 41.81], [2.88, 5.32, 41.01], [-3.84, 8.03, 40.94], [-6.22, 6.62, 40.14], [1.46, 3.57, 40.14], [-4.65, 4.53, 39.56], [-3.68, 9.96, 39.06], [-2.34, 8.04, 38.48], [-4.58, 7.24, 38.48], [0.96, 2.61, 37.68], [-5.75, 5.32, 37.61], [-4.3, 9.34, 36.81], [-0.46, 0.86, 36.81], [-2.73, 7.25, 36.24], [-5.6, 7.25, 35.73], [-4.26, 5.32, 35.15], [-2.66, 9.95, 35.15], [2.88, 5.32, 34.35], [-3.84, 8.03, 34.28], [-6.22, 6.62, 33.48], [1.46, 3.57, 33.48], [-4.65, 4.53, 32.91], [-3.68, 9.96, 32.4], [-2.34, 8.04, 31.82], [-4.58, 7.24, 31.82], [0.96, 2.62, 31.04], [-5.77, 5.33, 30.95], [-4.29, 9.33, 30.16], [-0.48, 0.85, 30.17], [-2.73, 7.29, 29.58], [-5.66, 7.28, 29.03], [-4.26, 5.4, 28.5], [-2.72, 10.03, 28.37], [2.85, 5.45, 27.76], [-3.9, 8.07, 27.63], [-6.24, 6.75, 26.81], [1.62, 3.72, 26.68], [-4.88, 4.3, 26.44]], "relaxed_positions_A": [[-1.92, 8.14, 7.28], [-3.83, 9.43, 7.1], [-3.83, 6.85, 7.1], [-3.84, 5.43, 8.96], [-1.92, 6.78, 9.06], [-5.75, 4.08, 9.06], [-1.92, 8.14, 10.98], [-3.84, 9.5, 10.94], [-3.84, 6.78, 10.94], [-3.84, 5.43, 12.87], [-1.92, 6.78, 12.87], [-5.76, 4.07, 12.87], [-1.92, 8.14, 14.79], [-3.84, 9.5, 14.79], [-3.84, 6.78, 14.79], [-3.84, 5.43, 16.71], [-1.92, 6.78, 16.71], [-5.76, 4.07, 16.71], [-1.92, 8.14, 18.63], [-3.84, 9.5, 18.63], [-3.84, 6.78, 18.63], [-3.85, 5.43, 20.52], [-1.91, 6.76, 20.49], [-1.97, 9.51, 20.52], [-1.9, 8.14, 22.36], [-3.8, 9.52, 22.73], [-3.8, 6.88, 22.32], [-3.67, 5.65, 24.23], [-1.9, 7.01, 24.28], [-5.51, 4.3, 25.14], [-5.75, 8.14, 7.28], [0.0, 4.0, 7.1], [0.0, 1.43, 7.1], [-7.67, 5.43, 8.96], [-5.75, 6.78, 9.06], [1.92, 4.08, 9.06], [-5.76, 8.14, 10.98], [0.0, 4.07, 10.94], [0.0, 1.35, 10.94], [0.0, 0.0, 12.87], [-5.76, 6.78, 12.87], [1.92, 4.07, 12.87], [-5.76, 8.14, 14.79], [0.0, 4.07, 14.79], [0.0, 1.36, 14.79], [-7.67, 5.43, 16.71], [-5.76, 6.78, 16.71], [1.92, 4.07, 16.71], [1.92, 2.71, 18.63], [0.0, 4.07, 18.63], [0.0, 1.36, 18.63], [-0.0, 0.03, 20.55], [-5.76, 6.78, 20.53], [1.99, 4.06, 20.57], [1.92, 2.7, 22.49], [0.18, 4.15, 22.52], [0.03, 1.41, 22.42], [3.85, 5.53, 24.46], [-5.71, 6.63, 24.17], [1.64, 3.92, 25.01], [-1.92, 2.71, 7.28], [-3.83, 4.0, 7.1], [0.0, 6.85, 7.1], [0.0, 5.43, 8.96], [1.92, 6.78, 9.06], [-1.92, 4.08, 9.06], [-1.92, 2.71, 10.98], [-3.84, 4.07, 10.94], [0.0, 6.78, 10.94], [0.0, 5.43, 12.87], [1.92, 6.78, 12.87], [-1.92, 4.07, 12.87], [-1.92, 2.71, 14.79], [-3.84, 4.07, 14.79], [0.0, 6.78, 14.79], [0.0, 5.43, 16.71], [1.92, 6.78, 16.71], [-1.92, 4.07, 16.71], [-1.92, 2.71, 18.63], [-3.84, 4.07, 18.63], [0.0, 6.78, 18.63], [0.03, 5.42, 20.57], [-1.91, 1.35, 20.53], [-1.92, 4.06, 20.6], [-1.91, 2.7, 22.49], [-4.04, 4.19, 22.5], [-0.04, 6.87, 22.38], [-0.11, 5.56, 24.43], [1.89, 6.45, 24.04], [-1.91, 4.32, 23.99], [-1.92, 4.39, 49.15], [-0.36, 2.57, 48.63], [-2.63, 1.73, 48.48], [-1.0, 8.06, 47.89], [-0.13, 5.29, 47.76], [-2.45, 3.77, 46.94], [-2.41, 6.24, 47.22], [-0.82, 1.78, 46.42], [0.07, 7.12, 45.97], [1.48, 5.21, 45.38], [-0.78, 4.47, 45.38], [-2.92, 5.22, 44.56], [-1.97, 2.5, 44.48], [-0.5, 6.51, 43.71], [-4.34, 3.46, 43.72], [1.07, 4.42, 43.14], [-1.81, 4.42, 42.63], [-0.46, 2.5, 42.06], [1.14, 7.13, 42.05], [-1.0, 7.92, 41.25], [-0.04, 5.21, 41.19], [-2.42, 3.8, 40.38], [-2.42, 6.18, 40.39], [-0.85, 1.71, 39.81], [0.11, 7.14, 39.3], [1.46, 5.21, 38.73], [-0.78, 4.41, 38.72], [-2.92, 5.21, 37.93], [-1.96, 2.49, 37.86], [-0.5, 6.51, 37.05], [-4.34, 3.46, 37.06], [1.07, 4.42, 36.48], [-1.81, 4.42, 35.97], [-0.46, 2.5, 35.4], [1.14, 7.13, 35.4], [-1.0, 7.92, 34.6], [-0.04, 5.21, 34.53], [-2.42, 3.8, 33.73], [-2.42, 6.18, 33.73], [-0.85, 1.71, 33.16], [0.11, 7.14, 32.65], [1.46, 5.21, 32.07], [-0.78, 4.41, 32.07], [-2.95, 5.2, 31.27], [-1.98, 2.49, 31.25], [-0.49, 6.46, 30.45], [-4.4, 3.44, 30.38], [1.09, 4.44, 29.78], [-1.84, 4.41, 29.36], [-0.49, 2.52, 28.89], [1.12, 7.08, 28.63], [-1.09, 7.85, 28.11], [-0.1, 5.15, 27.88], [-2.43, 3.77, 27.15], [-2.41, 6.12, 27.28], [-0.92, 1.94, 26.68], [-5.75, 7.11, 49.15], [-4.2, 5.28, 48.63], [-6.47, 4.44, 48.48], [2.83, 5.34, 47.89], [-3.97, 8.0, 47.76], [-6.29, 6.48, 46.94], [1.43, 3.52, 47.22], [-4.66, 4.49, 46.42], [-3.77, 9.83, 45.97], [-2.36, 7.92, 45.38], [-4.61, 7.18, 45.38], [0.92, 2.51, 44.56], [-5.81, 5.22, 44.48], [-4.34, 9.23, 43.71], [-0.5, 0.75, 43.72], [-2.77, 7.13, 43.14], [-5.64, 7.14, 42.63], [-4.3, 5.21, 42.06], [-2.7, 9.84, 42.05], [2.84, 5.21, 41.25], [-3.88, 7.92, 41.19], [-6.26, 6.51, 40.38], [1.42, 3.46, 40.39], [-4.69, 4.42, 39.81], [-3.73, 9.85, 39.3], [-2.38, 7.93, 38.73], [-4.62, 7.13, 38.72], [0.92, 2.5, 37.93], [-5.8, 5.21, 37.86], [-4.34, 9.23, 37.05], [-0.5, 0.75, 37.06], [-2.77, 7.13, 36.48], [-5.64, 7.14, 35.97], [-4.3, 5.21, 35.4], [-2.7, 9.84, 35.4], [2.84, 5.21, 34.6], [-3.88, 7.92, 34.53], [-6.26, 6.51, 33.73], [1.42, 3.46, 33.73], [-4.69, 4.42, 33.16], [-3.73, 9.85, 32.65], [-2.38, 7.93, 32.07], [-4.62, 7.13, 32.07], [0.92, 2.51, 31.31], [-5.82, 5.22, 31.21], [-4.33, 9.23, 30.39], [-0.53, 0.73, 30.43], [-2.78, 7.14, 29.8], [-5.68, 7.14, 29.37], [-4.38, 5.21, 28.72], [-2.77, 9.84, 28.48], [2.76, 5.29, 27.97], [-4.0, 7.89, 27.88], [-6.33, 6.71, 27.2], [1.55, 3.59, 26.8], [-4.67, 4.06, 26.61]], "largest_force_eV_per_A": 0.035}, "notes_on_the_results": {"warnings": ["Alone, the slab of RuSi has states deep in its gap, as a face that isn't fully reconstructed does. Its bare levels, the dipole and the work may therefore be far from a real surface's, and so may the line-up where the crystals hardly bond.", "The joined cell has next to no gap in r²SCAN, so the offsets depend on how the states there are filled."]}, "run_times": ["structure search with the learned potential PET-MAD and D3 (202 atoms): 334 s on 16 vCPUs (AMD EPYC).", "r²SCAN+rVV10 potentials and edges of a bulk crystal in our DFT code, 2 runs (3 to 8 atoms): 6 to 9 s each on 16 vCPUs (AMD EPYC, Intel Xeon).", "HSE06 band edges of a bulk crystal in our DFT code, 2 runs (3 to 8 atoms): 5 to 9 s each on 16 vCPUs (AMD EPYC, Intel Xeon).", "r²SCAN+rVV10 relaxation of a slab in our DFT code, 3 runs (90 to 202 atoms): 101 to 3,291 s each on 16 vCPUs (Intel Xeon).", "r²SCAN+rVV10 single point of a slab in our DFT code, 3 runs (90 to 202 atoms): 51 to 404 s each on 16 vCPUs (Intel Xeon)."]}